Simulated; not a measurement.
{"property": "local vibrational modes of a defect", "host": "silicon", "formula": "Si", "defect": "Ge on a site of Si paired with N on a site of Si", "symbol": "Ge_Si–N_Si", "charge": "+1", "space_group_of_the_host": "Fd-3m", "series": ["Local modes of N on a site of Si paired with another defect, in silicon", "Local modes of Ge_Si–N_Si in silicon, by charge", "Local modes of Ge_Si–N_Si(+1) across hosts"], "method": "Every value is calculated by DFT, and not measured, in the plane-wave PAW program VASP 6.6.1, and is in the meta-GGA r²SCAN unless it's under another method's name. The cell has 216 sites, on the lattice of r²SCAN in our DFT code, with one mean-value k-point, a cutoff of 500 eV and the PAW files Ge_d, N_GW_new and Si. Its charge has a uniform background, and its forces no correction for that. Each run began with a rough one in PBEsol, from neutral atoms, whose mismatch in charge can set off a BRMIX warning there. The form and spin that it starts from were the lowest at this charge in HSE06, in a search of many sites, shapes and spins in our DFT code, on an earlier build, in which this charge is stable for some Fermi levels. That leaves out states whose carrier spreads into the host's bands. Such a search misses a lower form in about 4% of cases. r²SCAN relaxed that start, and moved the light atom (N#1) by ±0.02 Å along three axes. The other force constants began as the perfect supercell's in r²SCAN, with guessed springs for new bonds. Those that a local mode needs were then calculated, by further moves along it, until at least 95% of it lay along calculated moves. That analysis is by our own code. To compare methods, the GGAs PBEsol and RPBE were each set to relax the defect in that cell, and to move it there along the highest of those modes, up to three (only the highest of a degenerate set), allowing for a small change in their shape. All keep that one lattice. Each method's own would change its values. There is no dispersion term, spin–orbit coupling, temperature or zero-point expansion of the lattice.", "lab_check": "For modes of heavier atoms, r²SCAN passed a check against 45 measured lines in semiconductors, with none in an oxide. It found no mode for one. Its harmonic values of the rest were 2.0% off on average and 9% at worst, and its changes between defects in one host were 8% off, with the right sign in 269 of the 270 that were over 3%. HSE06 was about 2% off, and PBEsol and RPBE 3 to 4% too low. Over both H and heavier atoms, 45 isotope shifts were 4.6% off. Most of the measured lines were read in abstracts, reviews and tables, and no mode in a gap of the host's bands was among them.", "known_error": "In four defects in silicon, a 2×2×2 k-mesh changed the local modes in this cell by at most 1.3%. But it changed the two of H beside Pt by 6% and 25%, and H beside Ag didn't converge on it, so a defect with a deep level and a soft bond can be much further off. Harder PAW files at 950 eV changed 115 defects' modes by 0.5% on average and 7% at most. Moving every atom changed three defects' by at most 0.2%. A mode near a band's edge can count as local in one cell and not in another, and one can be missed if it's weakly localised, above all in a gap, or if it lies mostly on a displaced neighbour. Under 1,000 cm⁻¹ HSE06's values, which come from its forces, are now and then rough. ", "definitions": "A local mode here lies outside the perfect crystal's phonon bands (over 1% above their top, or in a gap and 2.5% clear of them), and has at least 30% of its kinetic energy on the light atoms and their neighbours. The defect's other atoms may have modes of their own, which are given apart, and only where they were calculated and lie over 2% above the bands. The point group is that of the atoms within about 3 Å of the defect, to 0.05 Å. Modes that it makes degenerate are given as one, at their mean, since the cell's shape and its k-points can split them, and can lower the point group too. Wavenumbers are harmonic unless they're called anharmonic, and are for each element's commonest isotope. Whether a mode shows in infrared absorption or Raman scattering isn't calculated. A light atom's force constants and own wavenumbers are with every other atom held, along its three principal axes, and aren't lines of a spectrum. Its quartiles are those of the wavenumbers among which its kinetic energy along that axis is shared once all atoms move. Inside the host's bands these are rough, since they rest mostly on the perfect crystal's force constants, and are no sharp lines. A small v is a vacancy.", "notes": ["In a cell of 64 sites with one k-point its structure, its electrons or its highest mode changed, so the methods aren't compared there, and HSE06 wasn't run.", "Its values may then still depend on the cell's size and the k-points."], "structure_in_r²SCAN": {"shape": "One Ge lies on a 4-fold site of Si, with 1 N at 2.37 Å and 3 Si at 2.43 Å. One N lies on a 4-fold site of Si, with 3 Si at 1.96 Å and 1 Ge at 2.37 Å. Those two atoms are 2.37 Å apart.", "point_group": "C3v", "atoms_Å": {"N#1": "0.000 0.000 0.000", "Si#2": "1.212 1.091 -1.090", "Si#3": "-1.091 1.089 1.212", "Si#4": "-1.092 -1.211 -1.090", "Ge#5": "1.367 -1.373 1.372"}, "largest_force_left_eV/Å": 0.007}, "electrons_in_r²SCAN": {"net_spin_μB": 0, "least_gap_within_one_spin_at_the_k_point_eV": 0.6, "energies_of_other_net_spins_above_it_unrelaxed_eV": {"2 μB": 0.63}}, "top_of_the_host's_phonon_bands_in_r²SCAN": "519 cm⁻¹, from the force constants of a perfect cell of 216 sites.", "local_modes": [{"r²SCAN_wavenumber_cm⁻¹": 525, "degeneracy": 2, "split_in_this_cell_into_cm⁻¹": [527, 524], "lies": "1% above the host's phonon bands", "shares_of_its_kinetic_energy": {"N#1": 0.38, "Si#2": 0.05, "Si#4": 0.05, "Si#3": 0.04}, "isotopes_in_r²SCAN": [{"change": "¹⁵N in place of ¹⁴N at N#1", "no_value": "It then mixes with other modes, or no longer counts as local."}], "by_method_cm⁻¹": {"r²SCAN": 527, "PBEsol": 516, "RPBE": 520}, "methods'_range_as_%_of_their_mean": 2.0}], "light_atoms_in_r²SCAN": [{"atom": "N#1", "neighbours_Å": {"Si#3": 1.961, "Si#2": 1.961, "Si#4": 1.962, "Ge#5": 2.375}, "principal_axes": [{"axis": "0.10 -0.66 -0.75", "force_constant_eV/Å²": 11.5, "own_wavenumber_cm⁻¹": 473, "quartiles_cm⁻¹": [430, 520, 530]}, {"axis": "0.82 0.48 -0.32", "force_constant_eV/Å²": 11.3, "own_wavenumber_cm⁻¹": 468, "quartiles_cm⁻¹": [420, 520, 520]}, {"axis": "0.57 -0.58 0.58", "force_constant_eV/Å²": 6.09, "own_wavenumber_cm⁻¹": 344, "quartiles_cm⁻¹": [290, 330, 380]}]}], "bonds_by_method_Å": {"mean from N#1 to Si#3, Si#2 and Si#4": {"r²SCAN": 1.961, "PBEsol": 1.959, "RPBE": 1.968}}, "host_crystal": {"primitive_cell_Å": ["0.0000 2.7221 -2.7221", "-2.7221 -2.7221 0.0000", "0.0000 2.7221 2.7221"], "supercell_matrices": {"216 sites": [[-3, -6, -3], [-3, 0, 3], [-3, 0, -3]]}}, "run_times": ["r²SCAN relaxation, force constants and local modes, in VASP, in the main cell (216 atoms): 4,547 s on 32 vCPUs (AMD EPYC).", "r²SCAN relaxation and displacements, in VASP, in the small cell (64 atoms): 354 s on 16 vCPUs (AMD EPYC).", "PBEsol relaxation and displacements, in VASP, in the main cell (216 atoms): 756 s on 32 vCPUs (AMD EPYC).", "RPBE relaxation and displacements, in VASP, in the main cell (216 atoms): 659 s on 32 vCPUs (Intel Xeon).", "r²SCAN single point at another spin, in VASP, in the main cell (216 atoms): 690 s on 32 vCPUs (AMD EPYC)."]}